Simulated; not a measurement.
{"material": "amorphous Si₃₆Ta₃₅La₂₉ oxynitride with 23% N", "family": "silicate, aluminate and oxynitride glasses", "design": {"Al": 0, "Mg": 0, "Sr": 0, "La": 29, "Y": 0, "Sc": 0, "Ta": 35, "Ti": 0, "nitrogen": 23}, "nominal_atomic_percent": {"Si": 12.76, "Ta": 12.41, "La": 10.28, "O": 49.7, "N": 14.85}, "method": "One small cell of this glass, which a learned potential quenched from the melt. r²SCAN in the DFT code relaxed the atoms without spin, in a cell whose volume the potential had set, and HSE06 was run on the result. A gap lies between a cell's highest filled and lowest empty levels at Γ, so tail and defect states count. The formation energy is from the elements' crystals and O₂ and N₂ molecules, with no correction. The quench is many orders of magnitude faster than any real melt's, and the glass has no hydrogen or pores, so a deposited film may be denser or lighter. This composition may crystallise, unmix or lose nitrogen when it is really melted.", "check_against_measurements": "None of these values has been checked against measurements.", "atoms_in_the_cell": {"La": 8, "N": 12, "O": 39, "Si": 10, "Ta": 10}, "shows_crystalline_order": false, "formation_energy_ev_per_atom": -2.703, "r2scan_gap_ev": 3.411, "hse06_gap_ev": 4.351, "relaxation": {"converged": true, "steps": 10, "energy_change_ev": -0.274, "largest_force_left_ev_per_angstrom": 0.028}, "structure_from_the_learned_potential": {"cubic_cell_side_angstrom": 10.419, "positions_angstrom": {"La": [[3.933, 2.153, 6.934], [9.88, 5.271, 6.293], [4.862, 10.267, 1.407], [0.283, 1.131, 6.283], [3.184, 6.652, 1.638], [6.861, 3.104, 2.16], [2.99, 8.458, 5.196], [6.894, 7.079, 2.584]], "N": [[3.515, 3.729, 4.91], [0.586, 3.32, 4.61], [6.952, 9.16, 4.465], [6.626, 9.485, 8.391], [1.319, 0.789, 9.801], [4.803, 9.986, 6.25], [10.208, 3.291, 9.787], [8.053, 5.28, 0.974], [9.52, 3.097, 2.12], [6.733, 1.846, 7.593], [2.363, 1.565, 1.998], [6.174, 1.559, 4.735]], "O": [[0.114, 0.044, 1.731], [8.481, 10.348, 6.54], [3.019, 6.218, 9.502], [7.445, 0.393, 1.991], [4.02, 6.345, 6.367], [4.768, 2.375, 1.178], [2.628, 9.572, 0.725], [1.252, 8.083, 9.319], [6.139, 6.925, 7.678], [10.418, 5.697, 2.645], [9.029, 8.303, 2.397], [8.522, 7.754, 7.249], [5.13, 7.97, 1.493], [5.708, 5.562, 9.877], [9.959, 9.281, 4.53], [2.551, 3.146, 10.154], [1.759, 9.833, 7.196], [4.1, 0.306, 8.793], [8.994, 2.986, 6.855], [7.715, 7.276, 9.713], [7.344, 2.737, 10.38], [3.951, 8.367, 8.35], [8.301, 3.639, 4.417], [8.022, 4.814, 8.662], [4.514, 9.938, 3.643], [1.71, 8.037, 2.913], [8.832, 0.883, 8.821], [0.826, 5.796, 7.948], [0.844, 5.867, 0.271], [9.341, 1.276, 4.09], [6.109, 4.303, 5.947], [3.958, 6.716, 3.857], [0.891, 6.885, 5.178], [4.262, 4.201, 7.919], [1.585, 2.48, 7.765], [2.906, 4.068, 2.226], [2.344, 1.24, 5.009], [5.882, 5.062, 3.321], [8.697, 6.878, 4.659]], "Si": [[1.39, 6.445, 9.277], [1.552, 0.405, 1.049], [3.208, 2.831, 1.189], [7.259, 7.886, 8.293], [7.595, 0.401, 7.864], [9.619, 2.894, 3.759], [5.643, 10.322, 4.787], [1.257, 2.474, 9.369], [4.957, 9.597, 7.872], [7.338, 5.666, 9.897]], "Ta": [[8.423, 8.636, 5.495], [9.849, 4.6, 1.024], [2.244, 2.741, 3.855], [7.146, 2.752, 5.851], [0.088, 7.331, 3.521], [4.527, 5.949, 8.287], [4.667, 5.193, 4.881], [2.293, 9.636, 8.968], [8.999, 10.226, 2.774], [8.444, 2.843, 8.943]]}}, "structure_relaxed_by_dft": {"cubic_cell_side_angstrom": 10.419, "positions_angstrom": {"La": [[3.976, 2.174, 6.924], [9.778, 5.3, 6.395], [4.94, 10.215, 1.344], [0.263, 1.176, 6.282], [3.157, 6.636, 1.642], [6.821, 3.131, 2.136], [3.014, 8.382, 5.195], [6.911, 7.052, 2.574]], "N": [[3.522, 3.752, 4.899], [0.562, 3.272, 4.586], [7.106, 9.301, 4.344], [6.631, 9.484, 8.414], [1.349, 0.817, 9.844], [4.87, 9.874, 6.203], [10.208, 3.307, 9.782], [8.015, 5.248, 0.96], [9.467, 3.128, 2.108], [6.724, 1.844, 7.583], [2.267, 1.651, 2.056], [6.136, 1.564, 4.761]], "O": [[0.107, 0.034, 1.775], [8.455, 10.355, 6.543], [3.002, 6.196, 9.503], [7.449, 0.364, 1.893], [4.032, 6.348, 6.373], [4.731, 2.324, 1.204], [2.643, 9.605, 0.781], [1.292, 8.094, 9.309], [6.141, 6.929, 7.662], [0.02, 5.67, 2.645], [9.053, 8.277, 2.411], [8.518, 7.777, 7.235], [5.148, 7.909, 1.437], [5.702, 5.591, 9.865], [10.025, 9.257, 4.553], [2.546, 3.175, 10.168], [1.741, 9.889, 7.223], [4.084, 0.306, 8.716], [9.0, 2.972, 6.868], [7.739, 7.258, 9.709], [7.302, 2.747, 10.327], [3.955, 8.355, 8.361], [8.277, 3.612, 4.416], [8.004, 4.812, 8.619], [4.58, 9.915, 3.601], [1.707, 8.019, 2.972], [8.844, 0.9, 8.817], [0.772, 5.811, 7.992], [0.816, 5.908, 0.293], [9.285, 1.25, 4.049], [6.086, 4.284, 5.978], [3.993, 6.714, 3.857], [0.849, 6.852, 5.214], [4.28, 4.234, 7.955], [1.598, 2.469, 7.77], [2.958, 4.125, 2.215], [2.386, 1.263, 5.052], [5.917, 5.047, 3.345], [8.659, 6.887, 4.669]], "Si": [[1.375, 6.457, 9.3], [1.553, 0.417, 1.104], [3.197, 2.855, 1.211], [7.273, 7.88, 8.288], [7.593, 0.412, 7.88], [9.578, 2.872, 3.741], [5.684, 10.314, 4.75], [1.27, 2.494, 9.368], [4.968, 9.573, 7.848], [7.334, 5.657, 9.865]], "Ta": [[8.473, 8.667, 5.474], [9.83, 4.595, 1.013], [2.24, 2.717, 3.881], [7.135, 2.74, 5.861], [0.096, 7.281, 3.549], [4.507, 5.985, 8.297], [4.684, 5.196, 4.881], [2.291, 9.672, 8.963], [8.94, 10.183, 2.767], [8.454, 2.842, 8.944]]}}, "run_times": ["a learned potential's quench at 7 K/ps in LAMMPS, 4 melts to a run, 4 runs (400 to 403 atoms): 2,966 to 3,044 s each on 4 vCPUs (AMD EPYC).", "a learned potential's quench of 6 small cells in LAMMPS (79 atoms): 172 s on 4 vCPUs (AMD EPYC).", "r²SCAN relaxation, 6 runs (76 to 82 atoms): 51 to 113 s each on 16 vCPUs (AMD EPYC, Intel Xeon).", "r²SCAN single point, 6 runs (76 to 82 atoms): 10 to 17 s each on 16 vCPUs (Intel Xeon).", "HSE06 single point, 6 runs (76 to 82 atoms): 22 to 38 s each on 16 vCPUs (Intel Xeon)."]}